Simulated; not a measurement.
{"formula": "BaHgGeS4", "space_group": "Ama2", "property": "orbital make-up of the electronic states", "method": {"name": "r²SCAN+rVV10, with Löwdin's projections of the states", "program": "our DFT code", "known_error": "In our tests on 61 crystals, our DFT code and VASP agreed within 0.05 eV on a centre and 1 point on a share nine times in ten, but another choice of orbitals often changes a share by 10 to 60% of itself, and typically moves a centre by 0.1 eV, or by 0.3 for an early metal's d and 0.7 for a metal's p."}, "notes": ["Our DFT code projects the states on free atoms' orbitals, made orthogonal by Löwdin's method, and our own script averages over energy, so counts and shares are approximate.", "A shell's centre is the mean energy of the middle 80% of its filled states, over all its element's atoms, and its marks are the means around their 10% and 90% points. Its count includes its share of the bonds, so a formally empty shell has one too.", "Energies are from the valence-band top, and states are counted down to −17 eV. A shell may have gaps between its marks, so its centre is a mean and needn't be a level. Weight in a distant band can pull a mark far out, and the centre too.", "The shares of the highest filled and the lowest empty state are means over any states that are degenerate with them. Those within 0.3 eV can differ, since a flatter band nearby can outweigh that state.", "The rest of the states lies in shells that aren't named, such as most elements' outer s, or in no orbital, as between the atoms. Most metals' empty p shells aren't projected on, so their neighbours' counts and shares take in part of that weight.", "The empty d shell of Ba is projected on for the shares, and not for the counts.", "The d shell of Ba is wide enough to take in part of the neighbours' states, so its weight in the filled states can be too high.", "These states are calculated without spin–orbit coupling, which would split Ba 5p and Hg 5d.", "The remaining notes are on the crystal's structure and ground state.", "The gap in r²SCAN+rVV10 is typically 20 to 30% too narrow, by our tests."], "structure": {"cell": {"a": 10.786, "b": 10.577, "c": 6.499}, "sites": [["Ba", "4a", 0, 0, 0], ["Hg", "4b", 0.25, 0.176, 0.4423], ["Ge", "4b", 0.25, 0.2873, 0.98], ["S", "4b", 0.25, 0.106, 0.7978], ["S", "4b", 0.25, 0.4405, 0.7555], ["S", "8c", 0.0869, 0.2744, 0.1897]], "relaxed_in": "r²SCAN+rVV10", "starting_structure": "a guess, made by putting other elements into a structure that a learned potential had relaxed, and scaling its cell"}, "values": {"filled_shells": {"Ba 5p": {"electrons_per_atom": 6.0, "centre_eV": -11.84, "lower_mark_eV": -12.7, "upper_mark_eV": -11.3}, "Hg 5d": {"electrons_per_atom": 9.9, "centre_eV": -6.09, "lower_mark_eV": -6.6, "upper_mark_eV": -4.8}, "Ge 4s": {"electrons_per_atom": 1.2, "centre_eV": -9.99, "lower_mark_eV": -14.0, "upper_mark_eV": -6.1}, "Ge 4p": {"electrons_per_atom": 2.2, "centre_eV": null, "lower_mark_eV": null, "upper_mark_eV": -2.8}, "S 3p": {"electrons_per_atom": 4.9, "centre_eV": -2.0, "lower_mark_eV": -5.2, "upper_mark_eV": -0.5}}, "shares_within_0.3_eV_of_the_valence_band_top_percent": {"S 3p": 89, "Hg 5d": 6, "Ba 5d": 2, "Ge 4p": 1, "the rest": 3}, "shares_within_0.3_eV_of_the_conduction_band_bottom_percent": {"S 3p": 33, "Ge 4s": 15, "Ba 5d": 15, "Ge 4p": 2, "Hg 5d": 1, "the rest": 34}, "shares_of_the_highest_filled_state_percent": {"S 3p": 90, "Hg 5d": 7, "Ba 5d": 1, "Ge 4p": 1, "the rest": 2}, "shares_of_the_lowest_empty_state_percent": {"S 3p": 32, "Ge 4s": 24, "Ba 5d": 24, "the rest": 20}}, "ground_state": {"method": "r²SCAN+rVV10", "program": "our DFT code", "energy_above_hull_meV_per_atom": 0, "magnetic_order": "none"}, "notes_on_the_results": {"notes": ["Part of Ge 4p lies far down, among the s bands, which pull its lower mark down to −12.6 eV, and can pull its centre too, which comes out at −6.35 eV, so neither is given as a value.", "The highest energy at which Ba 5p holds most of the states is −11.14 eV, and the next band begins 3.70 eV above that."]}, "run_times": {"this_property": ["Our DFT code, r²SCAN+rVV10 single point with density of states, 2 runs (14 atoms, 75 k-points, 600-point k-mesh for the density of states): 47 s each on 16 vCPUs (AMD EPYC).", "Of these, the runs added for the analysis of the shells (methods run: r²SCAN+rVV10) used 13 vCPU-minutes.", "Of these, the runs added for the analysis of the band edges (methods run: r²SCAN+rVV10) used 13 vCPU-minutes.", "A calculation may also rest on runs that weren't added for it."]}}